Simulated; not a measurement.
{"property": "nucleation of a metal on a surface: a small cluster", "metal": "Ir", "atoms": 3, "substrate": "monolayer 1T-HfS₂", "series": ["Ir clusters on monolayer 1T-HfS₂, by the number of atoms", "Clusters of 3 atoms on monolayer 1T-HfS₂, by the metal", "Clusters of 3 Ir atoms, by the substrate"], "slab": "It's one free-standing layer. Its cell has 48 atoms.", "method": "Plane-wave PAW DFT, with a dipole correction, a 2×2 k-mesh and 0.03 eV of Gaussian smearing, from which the energies are extrapolated to none. r²SCAN+rVV10 (cutoff 570 eV) chose the structures. PBEsol (420 eV) and rev-vdW-DF2 (420 eV) relaxed those again wherever they give a value, with no wider search. Each of these has its own lattice constant. In the DFT code each final energy had a search for lower electronic states with collinear spins, which doesn't try every magnetic order. There is no spin–orbit, zero-point or thermal term, and no vibrations were calculated. The free atom is in each method's lowest state, which needn't be the real atom's.", "search": "The learned potentials PET-MAD-S v1.6.0 and PET-OMat-S v1.0.0 (with D3) and a third one relaxed 530 random, grown and altered starts, and any that split or came within 4.3 Å of its periodic image was dropped. r²SCAN+rVV10 at 450 eV on a 1×1 k-mesh shifted off Γ began to relax 11 of their low structures, and went on with 2, of which 1 had the full settings. A potential also chose some of the relaxations' steps, but every structure here ends on DFT's own forces (at most 0.06 eV/Å, or 0.08 in the other relaxed methods).", "definitions": "On the learned potentials most of this metal's clusters break bonds of this surface, so flat and heaped ones aren't compared. The energies are of the lowest structure that was met by relaxing clusters onto the surface, and include any reaction, so the binding against free atoms is only a lower bound. A positive binding is a gain.", "known_errors": "This method missed our own marks against measurements. In r²SCAN+rVV10, dimers' binding on metals had a median error of 47% (0.09 eV; always guessing the measured median gives 34%), too strong in 6 of 14, with the right sign in 10 of 11 changes over 0.1 eV. Lone atoms' binding, nearly all on metals, had a median error of 26% (0.53 eV; always guessing the measured median gives 15%), too strong in 21 of 26, with the right sign in 48 of 62 changes over 0.1 eV. Whether the flat cluster of six is the lower gave the observed wetting in 50 of 59 pairs, and wrongly said 'wets' in 9 and 'does not wet' in 0, while guessing that metals alone are wetted gets 50. No nitride, silica or passivated face was among these. A search of twice the effort from another seed, on 5 random pairs of this sort, ended over 0.1 eV lower for 3 of 10 structures and as much higher for 1 (by at most 0.6 eV, or 4% of that one's binding against free atoms).", "doubts": ["Some of these results are doubtful; see the notes after them."], "energies_eV": {"binding per atom, against lone adatoms": {"r²SCAN+rVV10": 1.26, "PBEsol": 1.16, "rev-vdW-DF2": 1.19}, "energy per atom over the bulk metal": {"r²SCAN+rVV10": 1.46, "PBEsol": 1.07, "rev-vdW-DF2": 1.27}, "binding per atom, against free atoms": {"r²SCAN+rVV10": 6.12, "PBEsol": 7.31, "rev-vdW-DF2": 6.44}}, "agreement_on_the_sign": {"binding per atom, against lone adatoms": "all 3 methods agree"}, "structures_in_r²SCAN+rVV10": {"surface_cell_ang": [[14.53, 0.0], [7.27, 12.59]], "lowest": {"shape": "planar", "distances_between_neighbours_ang": [2.65, 2.67, 2.67], "each_atom's_nearest_in_the_slab_ang": ["S 2.29, S 2.42, S 2.43", "S 2.28, S 2.41, S 2.41", "S 2.29, S 2.42, S 2.43"], "heights_over_the_clean_slab's_highest_atom_but_H_ang": [0.3, 0.31, 0.3], "slab_bonds_parted": {"Hf–S": 3}, "largest_move_of_a_slab_atom_but_H_ang": 1.99, "bader_charge_e": -0.53, "atoms'_Hirshfeld_moments_muB": [0.1, 0.1, 0.1], "moment_of_the_cell_muB": 1.0, "highest_filled_and_lowest_empty_level_on_the_mesh_from_the_vacuum_eV": [-5.46, -5.38], "binding_within_the_cluster_lifted_off_and_frozen_eV": 6.79, "binding_of_that_frozen_cluster_to_the_slab_eV": 11.57, "distance_to_its_periodic_image_ang": 11.9, "atoms_from_its_middle_ang": ["Ir -0.01 -1.53 0.00", "Ir 1.34 0.77 0.01", "Ir -1.33 0.76 0.00"], "nearest_slab_atoms_ang": ["S 0.01 0.01 1.69", "S 1.80 3.12 -0.30", "S 3.60 0.00 -0.30", "S -1.80 -3.13 -0.32", "S -3.61 0.00 -0.32", "S -1.81 3.12 -0.30", "S 1.80 -3.13 -0.30", "Hf 1.81 -1.03 -1.95", "Hf 0.01 2.08 -1.95", "Hf -1.84 -1.06 -1.97", "Hf 3.56 2.06 -1.83", "Hf -3.61 2.08 -1.81", "Hf 0.00 -4.17 -1.81"]}}, "lone_adatom": {"binding_against_the_free_atom_eV": {"r²SCAN+rVV10": 4.86, "PBEsol": 6.15, "rev-vdW-DF2": 5.25}, "in_r²SCAN+rVV10": {"each_atom's_nearest_in_the_slab_ang": ["S 2.27, S 2.30, S 2.30"], "heights_over_the_clean_slab's_highest_atom_but_H_ang": [0.5], "largest_move_of_a_slab_atom_but_H_ang": 0.24, "bader_charge_e": -0.12, "atoms'_Hirshfeld_moments_muB": [0.6], "moment_of_the_cell_muB": 1.0, "highest_filled_and_lowest_empty_level_on_the_mesh_from_the_vacuum_eV": [-5.77, -5.57]}}, "free_atom's_unpaired_electrons": {"r²SCAN+rVV10": 3.0, "PBEsol": 3.0, "rev-vdW-DF2": 3.0, "HSE06+D3(BJ)": 3.0}, "bulk_metal_cohesive_energy_eV": {"r²SCAN+rVV10": 7.58, "PBEsol": 8.38, "rev-vdW-DF2": 7.71}, "clean_slab_in_r²SCAN+rVV10": {"band_edges_from_the_vacuum_on_a_3x3_mesh_through_Gamma_eV": [-6.71, -5.08]}, "other_runs": "Those of the lone adatom, the clean slab and the other references are in this pair's record of two atoms, and each smaller cluster's in its own.", "notes_on_the_results": {"doubts": ["On the learned potentials, bonds of the slab parted under 84% of the clusters of four that were let down on it. Such structures are many, so a lower one may well have been missed, for the lone adatom too."]}, "run_times": ["relaxations with a learned potential, and not DFT, 2 runs (51 atoms): 5 to 17 s each on one shared H100.", "search for a cluster's structures on the learned potential PET-MAD-S v1.6.0 (51 atoms): 280 s on 8 vCPUs (Intel Xeon).", "search for a cluster's structures on the learned potential PET-OMat-S v1.0.0 (51 atoms): 365 s on 8 vCPUs (AMD EPYC).", "r²SCAN+rVV10 points of a first look at a cluster, in the DFT code, 6 runs (51 atoms): 140 to 523 s each on 8 vCPUs (AMD EPYC, AMD EPYC 9755, Intel Xeon).", "r²SCAN+rVV10 points of a first look at a cluster (first steps chosen on PET-MAD-S v1.6.0, corrected to them), in the DFT code, 2 runs (51 atoms): 275 to 340 s each on 8 vCPUs (Intel Xeon).", "r²SCAN+rVV10 points of a first look at a cluster (first steps chosen on PET-OMat-S v1.0.0, corrected to them), in the DFT code, 3 runs (51 atoms): 279 to 291 s each on 8 vCPUs (Intel Xeon).", "r²SCAN+rVV10 points that relax a cluster (first steps chosen on PET-MAD-S v1.6.0, corrected to them), in the DFT code (51 atoms): 76 s on 8 vCPUs (AMD EPYC).", "r²SCAN+rVV10 points that relax a cluster (first steps chosen on PET-OMat-S v1.0.0, corrected to them), in the DFT code (51 atoms): 150 s on 8 vCPUs (AMD EPYC).", "r²SCAN+rVV10 points that relax a cluster, with the search for lower states (first steps chosen on PET-MAD-S v1.6.0, corrected to them), in the DFT code (51 atoms): 406 s on 16 vCPUs (AMD EPYC).", "PBEsol points that relax a cluster, with the search for lower states (first steps chosen on PET-MAD-S v1.6.0, corrected to them), in the DFT code (51 atoms): 507 s on 16 vCPUs (Intel Xeon).", "rev-vdW-DF2 points that relax a cluster, with the search for lower states (first steps chosen on PET-MAD-S v1.6.0, corrected to them), in the DFT code (51 atoms): 173 s on 16 vCPUs (AMD EPYC).", "r²SCAN+rVV10 single points of a cluster lifted off its slab, with the search for lower states, in the DFT code (3 atoms): 953 s on 8 vCPUs (Intel Xeon)."]}